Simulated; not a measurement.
{"series": "Adsorption of oxidants on bare monoclinic ZrO₂(001)", "what_changes": "the oxidant", "about": "These values are gathered from the members' own records, and the series may have further members that aren't given here. A pair of members is compared in the methods that have both. The methods disagree on it if two put it in opposite orders, each by more than any stated margin, and it's otherwise too close to tell if one is within that margin. Signs are counted likewise. A percentage is null where the mean size is within the margin. Agreement between methods doesn't show that they're right.", "quantities": [{"quantity": "adsorption energy, in eV", "methods_and_checks": ["Plane-wave PAW DFT, with one adsorbate in a periodic slab's cell. A learned potential proposed the poses, r²SCAN+rVV10 relaxed the best, and the other functionals took its lowest structure, which they relaxed again on metals and left as it was elsewhere, so another form may be lower in them. Each value is for the lowest structure found in which the adsorbate stays whole, counted from the clean slab and the free adsorbate, and is negative for binding. A member that reacted in every start, or in effect in its lowest structure, is missing. Reactions weren't searched for and no barrier was calculated, so a member with no remark on a lower product may be only metastable too. Members can also differ in their cell, as each one's coverage shows, and unlike surfaces in their slab's thickness and in how fully they're ended."], "members": [{"member": "H2O", "note": "0.9 per nm²; O bonded to the surface's Zr at 2.35 Å, hydrogen-bonded; counted from a metastable form of the clean slab; the search also met a lower product of a reaction, at -2.47 eV in r²SCAN+rVV10", "r²SCAN+rVV10": -1.54, "rev-vdW-DF2": -1.34, "RPBE-D3": -1.06, "HSE06-D3": -1.43, "ωB97M-V": -1.53}, {"member": "O2", "note": "0.9 per nm²; O bonded to the surface's Zr at 2.63 Å; counted from a metastable form of the clean slab; its class is unchecked against measurements", "r²SCAN+rVV10": -0.3, "rev-vdW-DF2": -0.2, "RPBE-D3": -0.03, "HSE06-D3": -0.17, "ωB97M-V": -0.25}, {"member": "O3", "note": "0.9 per nm²; O bonded to the surface's Zr at 2.19 Å, with 1 Zr–O bond of the slab opened; counted from a metastable form of the clean slab; the search also met a lower product of a reaction, at -2.19 eV in r²SCAN+rVV10", "r²SCAN+rVV10": -1.78, "rev-vdW-DF2": -1.39, "RPBE-D3": -0.79, "HSE06-D3": -1.77, "ωB97M-V": -2.0}], "agreement": {"margin": 0.05, "all methods": {"on_each_member's_sign": {"agree": 2, "disagree": 0, "too_close_to_tell": 1}, "on_each_pair's_order": {"agree": 2, "disagree": 1}}, "rev-vdW-DF2 against r²SCAN+rVV10": {"on_each_member's_sign": {"agree": 3, "disagree": 0}, "on_each_pair's_order": {"agree": 2, "disagree": 0, "too_close_to_tell": 1}, "mean_difference": 0.23, "mean_absolute_difference_as_percent_of_the_mean_size": 19.1, "mean_absolute_difference_in_changes_between_members_as_percent_of_their_mean_size": 19.6}, "RPBE-D3 against r²SCAN+rVV10": {"on_each_member's_sign": {"agree": 2, "disagree": 0, "too_close_to_tell": 1}, "on_each_pair's_order": {"agree": 2, "disagree": 1}, "mean_difference": 0.58, "mean_absolute_difference_as_percent_of_the_mean_size": 48.1, "mean_absolute_difference_in_changes_between_members_as_percent_of_their_mean_size": 48.6}, "HSE06-D3 against r²SCAN+rVV10": {"on_each_member's_sign": {"agree": 3, "disagree": 0}, "on_each_pair's_order": {"agree": 3, "disagree": 0}, "mean_difference": 0.0833, "mean_absolute_difference_as_percent_of_the_mean_size": 6.9, "mean_absolute_difference_in_changes_between_members_as_percent_of_their_mean_size": 8.1}, "ωB97M-V against r²SCAN+rVV10": {"on_each_member's_sign": {"agree": 3, "disagree": 0}, "on_each_pair's_order": {"agree": 3, "disagree": 0}, "mean_difference": -0.0533, "mean_absolute_difference_as_percent_of_the_mean_size": 7.7, "mean_absolute_difference_in_changes_between_members_as_percent_of_their_mean_size": 18.2}}}]}